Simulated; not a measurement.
{"series": "A film of polar (Pca2₁) Hf₀.₅Zr₀.₅O₂ (001), 8 cation planes thick, at the polar bulk's lattice, between two like electrodes, polarised upwards, with one added O atom between cation planes 4 and 5", "what_changes": "both electrodes", "about": "These values are gathered from the members' own records, and the series may have further members that aren't given here. A pair of members is compared in the methods that have both. The methods disagree on it if two put it in opposite orders, each by more than any stated margin, and it's otherwise too close to tell if one is within that margin. Signs are counted likewise. A percentage is null where the mean size is within the margin. Agreement between methods doesn't show that they're right.", "quantities": [{"quantity": "the energy to make the defect, in eV, against half of O₂", "methods_and_checks": ["Each is a shorted, periodic stack at 0 K, relaxed in r²SCAN+rVV10 in VASP from one domain, with interfaces that the learned potential PET-MAD proposed. The other methods are single points on that structure. The electrodes are strained onto the film, by amounts and in cells that can differ between members. An alloy is one ordered arrangement. A stack with an electrode of pure Fe, Co or Ni has collinear spin, and any other has no spin, even if it's magnetic. A defect can trade electrons with the electrodes, and a charged one is then a sheet of charge, which can cost more than a dilute one would. These energies have no measured values to be checked against. Faces of nearly the same energy can have very different barriers, and the search can miss a lower one. Between HfO₂, Hf₀.₅Zr₀.₅O₂ and ZrO₂ on one electrode, beyond the usual shift between those films, 30% of the barriers differed by over 0.25 eV (14% of their mean), and the worst by 2.5 eV, which can reverse the change on switching. So such a difference may come from the face that was found, and not from the film or electrode."], "members": [{"member": "Mo(110)", "note": "There is one in 79 Å², and the atom is 9.6 Å above the bottom cation plane. Its cell has 79 Å², with an electrode strained by up to 3%. It has doubts on a change in the film itself.", "r²SCAN+rVV10": -1.69, "PBEsol": -1.53, "LDA": -1.89, "RPBE": -1.2}, {"member": "Ti-ended TiN(111)", "note": "There is one in 79 Å², and the atom is 9.6 Å above the bottom cation plane. Its cell has 79 Å², with an electrode strained by up to 1%.", "r²SCAN+rVV10": -3.62, "PBEsol": -3.25, "LDA": -3.63, "RPBE": -2.72}, {"member": "W(110)", "note": "There is one in 79 Å², and the atom is 9.1 Å above the bottom cation plane. Its cell has 79 Å², with an electrode strained by up to 2%. It has doubts on large moves of the atoms near its defect and a change in the film itself.", "r²SCAN+rVV10": -1.44, "PBEsol": -1.25, "LDA": -1.6, "RPBE": -0.86}], "agreement": {"margin": 0.05, "all methods": {"on_each_member's_sign": {"agree": 3, "disagree": 0}, "on_each_pair's_order": {"agree": 3, "disagree": 0}}, "PBEsol against r²SCAN+rVV10": {"on_each_member's_sign": {"agree": 3, "disagree": 0}, "on_each_pair's_order": {"agree": 3, "disagree": 0}, "mean_difference": 0.24, "mean_absolute_difference_as_percent_of_the_mean_size": 10.7, "mean_absolute_difference_in_changes_between_members_as_percent_of_their_mean_size": 9.6}, "LDA against r²SCAN+rVV10": {"on_each_member's_sign": {"agree": 3, "disagree": 0}, "on_each_pair's_order": {"agree": 3, "disagree": 0}, "mean_difference": -0.123, "mean_absolute_difference_as_percent_of_the_mean_size": 5.5, "mean_absolute_difference_in_changes_between_members_as_percent_of_their_mean_size": 8.7}, "RPBE against r²SCAN+rVV10": {"on_each_member's_sign": {"agree": 3, "disagree": 0}, "on_each_pair's_order": {"agree": 3, "disagree": 0}, "mean_difference": 0.657, "mean_absolute_difference_as_percent_of_the_mean_size": 29.2, "mean_absolute_difference_in_changes_between_members_as_percent_of_their_mean_size": 18.8}}}]}